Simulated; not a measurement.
{"formula": "Ra3Ni2H12", "space_group": "P-3m1", "property": "orbital make-up of the electronic states", "method": {"name": "r²SCAN, with Löwdin's projections of the states", "program": "our DFT code", "known_error": "In our tests on 61 crystals, our DFT code and VASP agreed within 0.05 eV on a centre and 1 point on a share nine times in ten, but another choice of orbitals often changes a share by 10 to 60% of itself, and typically moves a centre by 0.1 eV, or by 0.3 for an early metal's d and 0.7 for a metal's p."}, "notes": ["Our DFT code projects the states on free atoms' orbitals, made orthogonal by Löwdin's method, and our own script averages over energy, so counts and shares are approximate.", "A shell's centre is the mean energy of the middle 80% of its filled states, over all its element's atoms, and its marks are the means around their 10% and 90% points. Its count includes its share of the bonds, so a formally empty shell has one too.", "Energies are from the Fermi level, and states are counted down to −12 eV. A shell may have gaps between its marks, so its centre is a mean and needn't be a level. Weight in a distant band can pull a mark far out, and the centre too.", "Densities of states are of both spins, and are converged to about 5%, except beside narrow peaks and in dips. Those at the Fermi level are averaged over about 0.1 eV, so beside a steep edge they take in its tail.", "The rest of the states lies in shells that aren't named, such as most elements' outer s, or in no orbital, as between the atoms. Most metals' empty p shells aren't projected on, so their neighbours' counts and shares take in part of that weight.", "The empty d shell of Ra is projected on for the shares, and not for the counts.", "The d shell of Ra is wide enough to take in part of the neighbours' states, so its weight at the Fermi level can be too high.", "The values leave out spin–orbit coupling.", "The remaining notes are on the crystal's structure and ground state.", "Nearly all the compounds of Ra from which the hull is built are copies of like elements' compounds, so a missing competing phase is likelier than usual."], "caution": "The crystal's structure or ground state is in some doubt; see the notes after the results.", "structure": {"cell": {"a": 5.498, "c": 8.779}, "sites": [["Ra", "1a", 0, 0, 0], ["Ra", "2d", "1/3", "2/3", 0.3593], ["Ni", "2d", "1/3", "2/3", 0.7682], ["H", "6i", 0.1966, 0.8034, 0.6679], ["H", "6i", 0.4641, 0.5359, 0.8725]], "relaxed_in": "r²SCAN", "starting_structure": "a guess, made by putting other elements into another crystal's structure, with its cell estimated from like compounds, by learned potentials and a fit to DFT's volumes"}, "values": {"filled_shells": {"Ni 3d": {"electrons_per_atom": 8.7, "centre_eV": -4.01, "lower_mark_eV": -5.9, "upper_mark_eV": -3.2}, "H 1s": {"electrons_per_atom": 1.4, "centre_eV": -4.87, "lower_mark_eV": -7.2, "upper_mark_eV": -3.1}}, "states_at_the_fermi_level_per_eV_per_atom": 0.074, "mean_states_per_eV_per_atom_in_ranges_from_the_fermi_level": {"−1.5 to 0 eV": 0.079, "−0.3 to 0 eV": 0.12, "0 to 0.3 eV": 0.34, "0 to 1.5 eV": 0.23}, "shares_at_the_fermi_level_percent": {"Ra 6d": 39, "Ni 3d": 31, "H 1s": 26, "the rest": 3}, "states_at_the_fermi_level_per_eV_per_atom_of_its_element": {"Ra 6d": 0.16, "Ni 3d": 0.2, "H 1s": 0.028}}, "ground_state": {"method": "r²SCAN", "program": "our DFT code", "energy_above_hull_meV_per_atom": 35, "magnetic_order": "antiferromagnetic"}, "notes_on_the_results": {"notes": ["Within 1.5 eV of the Fermi level the density of states, per eV and atom and averaged over about 0.1 eV, is highest (0.35) at +0.25 eV. It stays above half of that from +0.03 to +0.78 eV. Unaveraged, it is under 0.002, as in a gap or a very light band, from about −3.35 to −0.75 eV.", "The remaining notes are on the crystal's structure and ground state.", "Only some starts reach its moments, and DFT often gives such a metal moments that the real one lacks, so this one's may not be real.", "The ground state's bands, in r²SCAN, touch or overlap only slightly, and that functional can close a real gap."]}, "run_times": {"this_property": ["Our DFT code, r²SCAN single point with density of states, 2 runs (34 atoms, 192 k-points, 784-point k-mesh for the density of states, spin-polarised): 1.7 to 2.4 min each on 16 vCPUs (Intel Xeon).", "Of these, the runs added for the analysis of the shells (methods run: r²SCAN) used 39 vCPU-minutes.", "Of these, the runs added for the analysis of the Fermi level (methods run: r²SCAN) used 27 vCPU-minutes.", "A calculation may also rest on runs that weren't added for it."]}}